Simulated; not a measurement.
{"film": "amorphous In–Sn–Zn oxide (In:Sn:Zn = 3:1:2)", "defect": "an oxygen vacancy", "series": "Oxygen vacancies in amorphous In–Sn–Zn oxide (In:Sn:Zn = 3:1:2), from site to site", "method": "Plane-wave PAW DFT in our DFT code, at the one k-point (¼, ¼, ¼) and at the film's own fixed lattice. r²SCAN found the structures, with the middle of a smooth cutoff at 330 eV in the searches and then at 540 eV. HSE06, DD-PBE0 and HISS are single points at those structures, at 510 eV. DD-PBE0 has 1/ε∞ = 0.251 of exact exchange, by the film's calculated ε∞, and HISS is a double range-separated hybrid. An even number of electrons was relaxed without spin, and then tested for a lower magnetic state in r²SCAN, but in the hybrids only at saddles with a narrow gap. \"HSE06, relaxed\" is no single point, but has each structure converged again in HSE06. At each charge DFT relaxed starting structures about the site, and for a full shell that stayed there a learned potential proposed more. The lowest form at the site was taken, which needn't be the lowest in the cell. Where hops were searched, it then settled, step by step, into any lower minimum that it reaches with its electrons kept, either over less than 0.2 eV or, if that minimum is no hop away, by a way no higher than its lowest hop. Values are for the settled form unless they say otherwise. A vacancy lies at that O site of the perfect film which is left over when all O are matched to those by the least movement, so it can move while trapped electrons stay on some of the same metals. An ionised one often settles at another site, and its main level then includes that move. Annealing, which wasn't done, would let an ionised one find lower sites and the glass close up further about it, and so raise its levels. Where no other start held two electrons, some moved metals or an O by 1 to 3 Å to make room for them, and how fast such a form arises is unknown. A hop moves an O or H by over 1.5 Å to another site, or changes what an H is bonded to. It keeps any trapped electrons at every minimum and saddle on its way, and in r²SCAN has a barrier back of at least 0.15 eV. Its barrier is r²SCAN's highest saddle over the start, with no zero-point energy or correction for images. Where it has several, those within 0.1 eV of that one were tested too, and some lower ones, as where its prefactor is large. Its rate adds the waiting time over any of them that lengthens the wait by a quarter or more in some method. An untested one may still be the slowest. A rate is along that one way, and counts no time in any minimum but the start. A hop's end may fall further. A single hop may be undone, so these aren't the activation energies of diffusion. Climbing-image nudged elastic bands (NEBs) ran towards the likeliest neighbouring minima. A saddle was sought at each hump, and any that converged was relaxed down both sides, until saddles, or NEBs with no hump, joined the two ends, or a few rounds had run. The lowest hops found are given, with each sort of end in turn. Rates are from harmonic transition-state theory with quantum modes and no thermal expansion, times Skodje and Truhlar's tunnelling factor for a parabolic barrier. A prefactor is one saddle's rate divided by exp(−barrier/kT), so it includes the zero-point energy, which the barrier leaves out. Every method's rate has r²SCAN's prefactor, in which any other mode within 15 cm⁻¹ of zero counts as 15. The modes are the whole cell's, at the lower cutoff. Structures and charges are r²SCAN's. A metal counts as bonded to O and to H within 2.65 and 2.45 Å for In, 2.6 and 2.35 Å for Sn and 2.5 and 2.25 Å for Zn. A bond to O is broken or made if it passes that by 0.15 Å on both sides. Coordinates are in Å from the O, the vacant site, the H or the middle of two H.", "film's_making": "The film is modelled by 6 cubic and periodic cells of 145 atoms, with no surface and no hydrogen of their own. They're fully oxidised (In at +3, Sn at +4, Zn at +2), so no cation dopes them, and they have no carriers. A learned potential cooled each from a melt, at 30 K/ps from 1,900 to 700 K, at no pressure. Its cations began mixed at random, and cells so small can't show whether they would separate. r²SCAN relaxed the cells to zero pressure, though a cube keeps a shear stress, mostly of 1 to 2 GPa, and aged them: it put a vacancy (neutral, and +2) or a proton at each O, or a hydride beside each metal atom, relaxed, undid that and relaxed again, and kept forms that were over 0.04 eV lower with no O–O or metal–metal bond. A wider search can still find lower ones. A sputtered or ALD film isn't made so, and its structure may differ.", "known_errors": "A random sample of defects was repeated, across some tens of amorphous oxides of In or Sn with various other cations. At the same structures, 55 r²SCAN barriers differed in VASP by 0.04 eV (root mean square; 5% of their mean). Against the RPA at the same structures, 227 barriers differed by 14% of their mean in r²SCAN, 8% in HSE06, 7% in DD-PBE0 and 18% in HISS (root mean squares). On average r²SCAN's were 7% lower, and HISS's 7% higher. The following tests are of the same methods in amorphous In–Ga–Zn oxides, and not in this film. At 34 sites r²SCAN's search was repeated with twice the effort and another seed. Of their 50 lowest barriers, 37 stayed within 0.05 eV. The rest moved by a median of 24%, and three several-fold, mostly as the defect began in another form. At the full cutoff and with opposite finite differences, 12 hops' r²SCAN prefactors moved by 0.08 of a decade (root mean square; 20%), but the harmonic approximation itself wasn't tested. Converged again in cells eight times as large, in r²SCAN at the lower cutoff, 61 barriers moved by 0.10 eV (root mean square; 12% of their mean), and most where the defect rearranges the film widely. Nine more had saddles whose filled level lay over r²SCAN's conduction edge or within 0.3 eV of it, and at least four of those ionised. Even with their electrons kept at the defect, the nine fell by 25% on average (17% in HSE06 at those structures), and two by over 75%. ", "lab_check": "Nothing that this method gives for defects in this film has been checked against measurements. Against six measured amorphous oxides with Sn or Mg, HSE06's gaps were on average 31% too narrow, and HISS's and DD-PBE0's 12 and 15% off (root mean squares). What follows is of the same method in oxides of In, Ga and Zn alone. We found no measured barrier or rate that is known to be this defect's, so these values are unchecked. Models of films' anneals and transistors' drift that were built on like calculations have missed their tests against measurements.", "cell": {"atoms": "In30 Sn10 Zn20 O85", "side_Å": 12.28, "film's_density_g/cm³": 6.55}, "site": "cell 3, site 141 (In3), an O that was chosen at random, apart from its cell's others", "charges": [{"charge": "+2", "start": {"vacant_O_site_in_the_perfect_film,_which_isn't_the_chosen_one": {"its_metals_(and_how_many_O_each_has)": "Zn at 1.98 Å (4 O), Zn at 2.02 Å (5 O), In at 2.17 Å (6 O), In at 2.34 Å (5 O)", "Bader_charge_e": -1.29, "electron's_potential_energy_over_the_mean_at_O_eV": 0.32}}, "search": "21 relaxations at neighbouring places, 36 NEBs and 43 saddles", "hops": [{"hop": "the vacancy moves", "saddles_on_the_way": 3, "at_the_highest": "a rearrangement on the way", "film's_change": {"furthest_move": "O by 2.21 Å", "move_over_0.5_Å": "3 O and 2 Zn", "bonds_broken": "2 In–O and 3 Zn–O", "bonds_made": "3 Zn–O"}, "saddle": {"its_unstable_mode_moves_most": "O", "moving_O's_metals": "Zn at 1.94 Å (4 O), Zn at 2.02 Å (4 O), In at 2.12 Å (5 O)", "atoms_within_3.5_Å_of_the_moving_O_xyz": "O 0.00 0.00 0.00; Zn -1.74 -0.83 0.22; Zn 1.04 -0.31 -1.71; In 1.08 1.75 0.50; Zn 0.98 -2.18 1.07; O 2.36 0.91 -1.03; O -0.15 -1.67 -2.45; O -1.10 -2.68 0.71; O -2.80 0.40 1.44; O -0.69 2.91 1.10; O -2.90 -0.80 -1.43; O 2.15 1.24 2.22; O 0.44 -1.65 2.92; In -2.56 2.25 0.50", "imaginary_wavenumber_cm⁻¹": 105}, "end": {"metals_about_the_emptied_site": "In3Zn"}, "end_over_the_start_eV": {"r²SCAN": 0.24, "HSE06": 0.23, "DD-PBE0": 0.24, "HISS": 0.38, "HSE06, relaxed": 0.25}, "barrier_eV": {"r²SCAN": 0.43, "HSE06": 0.4, "DD-PBE0": 0.4, "HISS": 0.51, "HSE06, relaxed": 0.42}, "barrier's_range_across_methods": {"eV": 0.11, "percent_of_their_mean": 25}, "zero-point_change_eV": -0.05, "other_saddles_that_slow_it": [{"over_r²SCAN's_highest_eV": {"r²SCAN": -0.02, "HSE06": -0.01, "DD-PBE0": -0.01, "HISS": 0.0}, "imaginary_wavenumber_cm⁻¹": 115, "zero-point_change_eV": -0.05, "prefactor_THz": {"100 °C": 130.0, "250 °C": 110.0, "400 °C": 100.0}}], "rates": {"100 °C": {"prefactor_THz": 57.0, "log10_of_the_rate_per_second": {"r²SCAN": 7.9, "HSE06": 8.3, "DD-PBE0": 8.2, "HISS": 6.8, "HSE06, relaxed": 7.9}, "range_in_decades": 1.5}, "250 °C": {"prefactor_THz": 50.0, "log10_of_the_rate_per_second": {"r²SCAN": 9.5, "HSE06": 9.7, "DD-PBE0": 9.7, "HISS": 8.7, "HSE06, relaxed": 9.5}, "range_in_decades": 1.1}, "400 °C": {"prefactor_THz": 47.0, "log10_of_the_rate_per_second": {"r²SCAN": 10.3, "HSE06": 10.6, "DD-PBE0": 10.5, "HISS": 9.7, "HSE06, relaxed": 10.4}, "range_in_decades": 0.8}}, "notes": ["Its rates count the other saddle given too, while the barrier and the prefactor beside them are those of r²SCAN's highest alone. A height over it is from single points at both saddles, as the search left them, with spin tested only at a narrow gap. Relaxed HSE06 takes HSE06's."]}, {"hop": "the vacancy moves", "saddles_on_the_way": 3, "film's_change": {"furthest_move": "O by 2.19 Å", "move_over_0.5_Å": "6 O, 1 Zn and 2 In", "bonds_broken": "5 In–O, 1 Sn–O and 1 Zn–O", "bonds_made": "6 In–O and 1 Zn–O"}, "saddle": {"its_unstable_mode_moves_most": "O", "moving_O's_metals": "Zn at 1.87 Å (3 O), In at 2.10 Å (5 O)", "atoms_within_3.5_Å_of_the_moving_O_xyz": "O 0.00 0.00 0.00; Zn -0.17 -1.61 -0.94; In -1.09 1.71 -0.56; In 2.26 1.29 -0.78; O 0.71 2.62 0.03; Sn -1.15 0.21 2.69; O -1.41 1.95 1.71; O 0.80 0.99 2.77; O -1.44 -1.29 -2.40; O 1.30 0.74 -2.76; Zn 0.08 -2.86 1.61; O 0.50 -3.28 -0.25; O -1.06 -1.77 2.64; In 2.48 -0.16 2.44", "imaginary_wavenumber_cm⁻¹": 125}, "end": {"metals_about_the_emptied_site": "In2SnZn"}, "end_over_the_start_eV": {"r²SCAN": 0.41, "HSE06": 0.41, "DD-PBE0": 0.4, "HISS": 0.43, "HSE06, relaxed": 0.44}, "barrier_eV": {"r²SCAN": 0.88, "HSE06": 0.91, "DD-PBE0": 0.91, "HISS": 1.01, "HSE06, relaxed": 0.93}, "barrier's_range_across_methods": {"eV": 0.13, "percent_of_their_mean": 14}, "zero-point_change_eV": -0.02, "other_saddles_that_slow_it": [{"over_r²SCAN's_highest_eV": {"r²SCAN": -0.07, "HSE06": -0.17, "DD-PBE0": -0.17, "HISS": -0.31}, "imaginary_wavenumber_cm⁻¹": 93, "zero-point_change_eV": 0.02, "prefactor_THz": {"100 °C": 3.4, "250 °C": 4.0, "400 °C": 4.3}}], "rates": {"100 °C": {"prefactor_THz": 26.0, "log10_of_the_rate_per_second": {"r²SCAN": 1.2, "HSE06": 1.1, "DD-PBE0": 1.1, "HISS": -0.2, "HSE06, relaxed": 0.9}, "range_in_decades": 1.4}, "250 °C": {"prefactor_THz": 26.0, "log10_of_the_rate_per_second": {"r²SCAN": 4.5, "HSE06": 4.6, "DD-PBE0": 4.6, "HISS": 3.7, "HSE06, relaxed": 4.4}, "range_in_decades": 0.9}, "400 °C": {"prefactor_THz": 26.0, "log10_of_the_rate_per_second": {"r²SCAN": 6.3, "HSE06": 6.5, "DD-PBE0": 6.5, "HISS": 5.9, "HSE06, relaxed": 6.4}, "range_in_decades": 0.6}}, "notes": ["Its rates count the other saddle given too, while the barrier and the prefactor beside them are those of r²SCAN's highest alone. A height over it is from single points at both saddles, as the search left them, with spin tested only at a narrow gap. Relaxed HSE06 takes HSE06's."]}, {"hop": "the vacancy moves", "saddles_on_the_way": 2, "film's_change": {"furthest_move": "O by 2.42 Å", "move_over_0.5_Å": "7 O, 4 Zn, 1 In and 1 Sn", "bonds_broken": "5 In–O, 1 Sn–O and 6 Zn–O", "bonds_made": "3 In–O, 2 Sn–O and 4 Zn–O"}, "saddle": {"its_unstable_mode_moves_most": "O", "moving_O's_metals": "Zn at 1.89 Å (4 O), Zn at 1.94 Å (4 O), In at 2.01 Å (4 O)", "atoms_within_3.5_Å_of_the_moving_O_xyz": "O 0.00 0.00 0.00; Zn 0.46 -1.28 -1.32; Zn -1.74 -0.85 0.12; In 0.64 1.83 0.51; O 0.96 -2.49 0.34; Sn 1.57 -1.20 1.92; O -1.62 -1.29 -1.87; O 2.02 0.93 1.72; O -2.97 0.24 1.08; O -0.97 2.92 1.13; O -1.97 -2.55 0.95; O -0.14 -1.33 3.13; O 3.15 -1.17 0.62; Zn -2.74 0.29 -2.02; O 1.69 2.89 -0.91", "imaginary_wavenumber_cm⁻¹": 79}, "end": {"metals_about_the_emptied_site": "In3Zn"}, "end_over_the_start_eV": {"r²SCAN": 0.17, "HSE06": 0.19, "DD-PBE0": 0.2, "HISS": 0.27, "HSE06, relaxed": 0.22}, "barrier_eV": {"r²SCAN": 1.05, "HSE06": 1.0, "DD-PBE0": 1.0, "HISS": 0.94, "HSE06, relaxed": 1.03}, "barrier's_range_across_methods": {"eV": 0.11, "percent_of_their_mean": 11}, "zero-point_change_eV": 0.01, "rates": {"100 °C": {"prefactor_THz": 14.0, "log10_of_the_rate_per_second": {"r²SCAN": -1.0, "HSE06": -0.4, "DD-PBE0": -0.4, "HISS": 0.5, "HSE06, relaxed": -0.7}, "range_in_decades": 1.5}, "250 °C": {"prefactor_THz": 16.0, "log10_of_the_rate_per_second": {"r²SCAN": 3.1, "HSE06": 3.6, "DD-PBE0": 3.6, "HISS": 4.2, "HSE06, relaxed": 3.3}, "range_in_decades": 1.1}, "400 °C": {"prefactor_THz": 18.0, "log10_of_the_rate_per_second": {"r²SCAN": 5.4, "HSE06": 5.7, "DD-PBE0": 5.7, "HISS": 6.2, "HSE06, relaxed": 5.5}, "range_in_decades": 0.8}}}]}, {"charge": "0", "start": {"vacant_O_site_in_the_perfect_film": {"its_metals_(and_how_many_O_each_has)": "In at 2.04 Å (5 O), In at 2.13 Å (6 O), In at 2.16 Å (6 O)", "Bader_charge_e": -1.28, "electron's_potential_energy_over_the_mean_at_O_eV": 0.42}, "trapped_electrons": {"of_the_highest_filled_level": "In with 3 O has 35% (and gains 0.97 e)"}}, "search": "14 relaxations at neighbouring places, 11 NEBs and 13 saddles", "ionising": "It can give electrons to the conduction band. In r²SCAN the lowest such way found has its top 0.62 eV over the start. That is only an upper bound, and has no rate, since the band lies well over its true edge at this k-point. That way is lower than any hop that was found at this charge, so in r²SCAN it would probably ionise first.", "hops": [{"hop": "the vacancy moves", "saddles_on_the_way": 1, "film's_change": {"furthest_move": "O by 3.40 Å", "move_over_0.5_Å": "3 O", "bonds_broken": "4 In–O and 1 Zn–O", "bonds_made": "4 In–O"}, "saddle": {"its_unstable_mode_moves_most": "O", "moving_O's_metals": "In at 2.08 Å (5 O), In at 2.17 Å (6 O), In at 2.23 Å (5 O)", "atoms_within_3.5_Å_of_the_moving_O_xyz": "O 0.00 0.00 0.00; In 0.69 -0.64 -1.86; In -1.03 1.27 1.43; In 0.48 -1.85 1.16; O -1.08 -0.90 2.09; O 1.25 1.57 -1.75; O -0.04 -2.51 -0.96; In -2.62 0.18 -1.20; Zn -0.47 2.43 -1.72; O 0.79 2.50 1.51; Zn 2.01 2.46 -0.03; O -2.98 0.47 1.07", "imaginary_wavenumber_cm⁻¹": 247}, "end": {"trapped_electrons": {"of_the_highest_filled_level": "In with 3 O has 19% (and gains 0.72 e), Zn with 3 O has 12% (and gains 0.26 e)", "closest_of_those_metals": "In–Zn at 2.73 Å, against 3.29 in the perfect film"}, "metals_about_the_emptied_site": "In3Zn"}, "end_over_the_start_eV": {"r²SCAN": 0.4, "HSE06": 0.28, "DD-PBE0": 0.28, "HISS": 0.15, "HSE06, relaxed": 0.27}, "barrier_eV": {"r²SCAN": 2.83, "HSE06": 2.98, "DD-PBE0": 3.04, "HISS": 3.38, "HSE06, relaxed": 2.97}, "barrier's_range_across_methods": {"eV": 0.56, "percent_of_their_mean": 18}, "zero-point_change_eV": -0.02, "rates": {"100 °C": {"prefactor_THz": 62.0, "log10_of_the_rate_per_second": {"DD-PBE0": -27.3}}, "250 °C": {"prefactor_THz": 63.0, "log10_of_the_rate_per_second": {"DD-PBE0": -15.5}}, "400 °C": {"prefactor_THz": 64.0, "log10_of_the_rate_per_second": {"DD-PBE0": -9.0}}}, "notes": ["At the saddle, in r²SCAN, HSE06, HISS and relaxed HSE06, the highest filled level lies over the conduction edge or within 0.3 eV of it, so in a larger cell the band may take its electrons.", "At the saddle, in HISS, two electrons are unpaired, though the structure was found without spin."]}], "notes": ["The search went on past any minimum in which its electrons stayed on the same two metals, or in the same lone pair of a Sn, Sb or Ge, and counted that as its own site."]}], "note_on_the_runs": "A run of rough relaxations has up to four, with the time of all and the steps of the longest.", "run_times": ["rough r²SCAN relaxations of a search, in our DFT code, 12 runs (144 atoms): 97 to 855 s each on 4 vCPUs (AMD EPYC, Intel Xeon).", "rough r²SCAN bands, with their saddles and descents, in our DFT code, 47 runs (144 atoms): 115 to 3,369 s each on 4 vCPUs (AMD EPYC, Intel Xeon).", "r²SCAN saddle search and single point, in our DFT code, 5 runs (144 atoms): 154 to 752 s each on 8 vCPUs (AMD EPYC, Intel Xeon).", "single points in HSE06, DD-PBE0, HISS, with the search for lower states, in our DFT code, 8 runs (144 atoms): 36 to 226 s each on one H100.", "HSE06 saddle search and single point, in our DFT code, 4 runs (144 atoms): 26 to 31 s each on one H100.", "r²SCAN relaxation and single point, in our DFT code, 4 runs (144 atoms): 183 to 401 s each on 8 vCPUs (AMD EPYC, Intel Xeon).", "HSE06 relaxation and single point, in our DFT code, 4 runs (144 atoms): 23 to 30 s each on one H100.", "the whole cell's rough r²SCAN force constants, by finite differences, in our DFT code, 9 runs (144 atoms): 132 to 179 s each on one H100.", "single points in r²SCAN, HSE06, DD-PBE0, HISS, with the search for lower states, in our DFT code, 5 runs (144 atoms): 38 to 48 s each on one H100."]}